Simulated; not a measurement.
{"material": "Pm-3m VIr₃(110) on F-43m AlSb(110)", "family": "metals on semiconductors and insulators", "design": {"substrate": "AlSb", "film": "VIr3", "fit": 1}, "method": "One abrupt interface between two stoichiometric slabs in vacuum, at 0 K, with the film strained to the substrate. Indices are on the axes of each space group's standard setting. Each crystal was relaxed beforehand in r²SCAN+rVV10 in VASP. The learned potential PET-MAD ranked its faces and endings, and with D3 chose the arrangement, and but for magnetic metals and some other magnets set the film's thinning and inner displacements and each slab's far face, which DFT holds as they are. r²SCAN+rVV10 in our DFT code (PAW, 480 eV, dipole correction) relaxed up to 6 Å on each side of the interface, and the same atoms of each slab alone, for up to three pairs of endings. The values are those of the pair with the highest work of separation less the cost of its two cuts, which is the potential's less what the bare slabs gain in DFT. Band edges are those of the unstrained bulk crystals in HSE06, plus any spin–orbit shift from r²SCAN in VASP, lined up by the atoms' potentials in each slab's middle, and followed to the interface along any field there.", "check_against_measurements": {"summary": "The barriers were compared with published measurements on 249 pairs, whatever face was measured and with a pair's two barriers related by its measured gap, and were 0.45 eV off for electrons and 0.53 for holes (root mean square), with the largest misses on wide gaps. Their differences between two substrates under one metal beat predicting none, though for electrons only narrowly without the gaps of over 5 eV, but those between two metals on one substrate didn't: they were 0.44 eV off against 0.38, though 70% of those measured at 0.2 eV or more had the right sign. The works were compared with those of 62 pairs, mostly from liquid drops on ceramics or glass and then raised by 28% (the median by which the solid metals' calculated surface energies exceed their liquids' measured surface tensions), and were 0.76 J/m² too high on average, most of all on nitrides, SiC and diamond, and their differences were worse than predicting none (1.04 against 0.54 J/m²). The dipole is unchecked. Where two metals' barriers were calculated to differ by 0.65 eV or more, the measured difference was typically a third of that, so a ranking of metals is the calculation's, and may not hold in real contacts. The 25 electron barriers that were calculated at 0.6 eV or less, with 1.5 eV or more for holes, were 0.5 eV too low on average. About a fifth of the library was added after this comparison: most of its magnets, ordered alloys and semimetals, every crystal of over 24 atoms, and those with Pr, Nd or a noble gas. Eleven electron barriers with those metals, seven of them Cr's, were then 0.77 eV off, or 0.43 without Cr on BN, which was 2.2 eV too low. Three more were stopped unfinished.", "properties": {"electron barrier": {"bar": "missed, with an error in a change of substrate of 0.63 eV, against a bar of 0.40 and 1.31 for predicting no change", "least_change_taken_as_resolved": "0.65 eV"}, "hole barrier": {"bar": "missed, with an error in a change of substrate of 0.80 eV, against a bar of 0.40 and 1.71 for predicting no change", "least_change_taken_as_resolved": "0.8 eV"}}, "failed": {"a barrier's change between two metals on one substrate": "an error of 0.44 eV, against a bar of 0.40 and 0.38 for predicting no change", "work of separation": "an error in a change of 1.04 J/m², against a bar of 0.45 and 0.54 for predicting no change"}}, "known_limit": "Against measurements of liquid metals on crystals with a gap, this method's works of separation did worse than predicting no change. They are those of ideal, clean faces, and can be many times the measured ones, above all on diamond, SiC and nitrides. Our DFT code often warns that a k-mesh, which is shifted off Γ, lacks the crystal's symmetry. For 107 bulk crystals with that warning, the HSE06 gaps were within 0.1 eV of VASP's. Its effect on the slabs is untested.", "warnings": ["Nothing tests how far the two crystals would react in time, or whether this interface could be grown. Other faces, endings or oxygen contents can give very different values."], "caution": "Some of these results are doubtful; see the notes after them.", "substrate": {"formula": "AlSb", "space_group": "F-43m", "lattice_lengths_A": [6.165, 6.165, 6.165], "face": "(110)", "cells_in_the_ending": 1, "outer_planes_before_relaxing": "AlSb, AlSb at 2.2 Å", "on_the_relaxed_bare_face": "each element's outermost atom lies at a depth of 0.0 Å for Sb and 0.8 Å for Al", "hse06_gap_eV": 1.55, "r2scan_rvv10_gap_without_spin_orbit_coupling_eV": 1.45, "spin_orbit_coupling_included": true, "bare_ionisation_energy_eV": 5.07, "bare_electron_affinity_eV": 3.52}, "film": {"formula": "VIr3", "space_group": "Pm-3m", "lattice_lengths_A": [3.8, 3.8, 3.8], "face": "(110)", "cells_in_the_ending": 1, "outer_planes_before_relaxing": "Ir₂, VIr at 1.3 Å, Ir₂ at 2.7 Å", "on_the_relaxed_bare_face": "each element's outermost atom lies at a depth of 0.0 Å for Ir and 1.2 Å for V", "note": "The lattice lengths are the unstrained crystal's, and the bare levels the strained film's.", "bare_work_function_eV": 4.73}, "fit": "4 cells of VIr₃(110) on 3 of AlSb(110), with [001] along [1-1-2], in 80.6 Å² and 146 atoms; the film is strained by −0.6% and −0.6% in the plane and +0.4% along its normal", "values": {"electron_barrier_eV": 1.05, "hole_barrier_eV": 0.5, "work_of_separation_J_per_m2": 3.27, "shortest_distance_across_A": 2.44, "interface_dipole_eV": 0.17}, "standard_errors": {}, "definitions": {"electron_barrier_eV": "The substrate's conduction edge less the Fermi level.", "hole_barrier_eV": "The Fermi level less the substrate's valence edge.", "work_of_separation_J_per_m2": "The energy to part the interface into two relaxed slabs, with the film still strained.", "shortest_distance_across_A": "The shortest distance between an atom of the substrate and one of the film.", "interface_dipole_eV": "How far joining raises the film's levels against the substrate's, from where a common vacuum level puts them."}, "search": ["the learned potential PET-MAD, with D3's dispersion, relaxed 32 placings of 2 pairs of endings, and has a work of separation of 3.17 J/m² for this one", "AlSb ends, before relaxing and in one cell of its face, in AlSb, AlSb at 2.2 Å", "VIr₃ ends, before relaxing and in one cell of its face, in Ir₂, VIr at 1.3 Å, Ir₂ at 2.7 Å"], "other_endings": ["in the same DFT with VIr₃ ending in VIr, Ir₂ at 1.3 Å, VIr at 2.7 Å, which ranks 0.57 J/m² behind: electron barrier 1.09 eV, hole barrier 0.47 eV, dipole −0.26 eV and work of separation 2.69 J/m², with a bare work function of 4.34 eV for VIr₃ and Ir–Al nearest across (its joined cell's furthest atom, of Al, moved 1.45 Å; less sure, for a rearranged joined cell)"], "bonding": "shortest distance across 2.44 Å (Ir–Al, the film's atom first); contacts within 1.17 times their covalent radii and 0.7 Å of both atoms' shortest: Ir–Al 13.6 per nm² at 2.44–2.83 Å, Ir–Sb 12.4 per nm² at 2.62–2.94 Å, V–Al 1.2 per nm² at 2.62 Å, V–Sb 2.5 per nm² at 2.88–2.95 Å", "structure": {"cell_A": [[4.359, 6.165, 0.0], [-8.719, 6.165, 0.0], [0.0, 0.0, 50.4]], "symbols": "Al Sb Al Sb Al Sb Al Sb Al Sb Al Sb Al Sb Al Sb Al Sb Al Sb Al Sb Al Sb Al Sb Al Sb Al Sb Al Sb Al Sb Al Sb Al Sb Al Sb Al Sb Al Sb Al Sb Al Sb Al Sb Al Sb Al Sb Al Sb Al Sb Al Sb Al Sb Al Sb Al Sb V Ir Ir Ir V Ir Ir Ir V Ir Ir Ir V Ir Ir Ir V Ir Ir Ir V Ir Ir Ir V Ir Ir Ir V Ir Ir Ir V Ir Ir Ir V Ir Ir Ir V Ir Ir Ir V Ir Ir Ir V Ir Ir Ir V Ir Ir Ir V Ir Ir Ir V Ir Ir Ir V Ir Ir Ir V Ir Ir Ir V Ir Ir Ir V Ir Ir Ir", "substrate_atoms": 66, "positions_from_the_learned_potential_A": [[-4.37, 6.65, 8.12], [-2.18, 7.9, 7.31], [-2.18, 9.22, 9.64], [-4.36, 10.77, 9.77], [-4.36, 6.19, 11.93], [-2.18, 7.74, 11.89], [-2.18, 9.25, 14.09], [-4.36, 10.79, 14.09], [-4.36, 6.17, 16.27], [-2.18, 7.71, 16.27], [-2.18, 9.25, 18.45], [-4.36, 10.79, 18.45], [-4.36, 6.17, 20.63], [-2.18, 7.71, 20.63], [-2.18, 9.25, 22.81], [-4.36, 10.79, 22.81], [-4.42, 6.05, 25.09], [-2.22, 7.55, 24.89], [-2.25, 9.08, 27.0], [-4.3, 10.75, 26.85], [-5.06, 4.94, 29.83], [-2.83, 8.04, 29.52], [-0.01, 0.49, 8.12], [-6.54, 7.9, 7.31], [-6.54, 9.22, 9.64], [0.0, 4.61, 9.77], [-0.0, 0.02, 11.93], [-6.54, 7.74, 11.89], [-6.54, 9.25, 14.09], [0.0, 4.62, 14.09], [0.0, 0.0, 16.27], [-6.54, 7.71, 16.27], [-6.54, 9.25, 18.45], [0.0, 4.62, 18.45], [-8.72, 6.17, 20.63], [-6.54, 7.71, 20.63], [2.18, 3.08, 22.81], [0.0, 4.62, 22.81], [0.01, 0.12, 24.86], [-6.52, 7.73, 24.98], [2.13, 3.33, 27.0], [0.02, 4.95, 27.36], [-3.63, 11.66, 29.19], [-6.42, 7.69, 28.92], [-0.01, 6.65, 8.12], [-2.18, 1.73, 7.31], [-2.18, 3.06, 9.64], [-4.36, 4.61, 9.77], [-0.0, 6.19, 11.93], [-2.18, 1.57, 11.89], [-2.18, 3.08, 14.09], [-4.36, 4.62, 14.09], [0.0, 6.17, 16.27], [-2.18, 1.54, 16.27], [-2.18, 3.08, 18.45], [-4.36, 4.62, 18.45], [0.0, 6.17, 20.63], [-2.18, 1.54, 20.63], [-2.18, 3.08, 22.81], [-4.36, 4.62, 22.81], [0.04, 6.17, 25.0], [-2.17, 1.61, 25.03], [-1.97, 3.17, 27.21], [-4.38, 4.41, 27.29], [-0.47, 6.26, 29.9], [-1.03, 1.89, 29.55], [-5.07, 4.92, 42.99], [-7.25, 6.46, 43.09], [-2.9, 5.69, 41.94], [-5.07, 7.23, 41.93], [-7.25, 6.46, 40.51], [-5.07, 4.92, 40.52], [-5.07, 7.23, 39.17], [-2.89, 5.69, 39.17], [-5.07, 4.92, 37.82], [-7.25, 6.46, 37.82], [-2.89, 5.69, 36.47], [-5.07, 7.23, 36.47], [-7.24, 6.46, 35.06], [-5.08, 4.93, 35.13], [-5.07, 7.24, 33.76], [-2.89, 5.68, 33.8], [-5.06, 4.9, 32.45], [-7.23, 6.46, 32.43], [-2.86, 5.71, 31.08], [-5.01, 7.24, 31.07], [-0.71, 1.83, 42.99], [-2.89, 3.38, 43.09], [1.46, 2.61, 41.94], [-0.71, 4.15, 41.93], [-2.89, 3.38, 40.51], [-0.71, 1.84, 40.52], [-0.71, 4.15, 39.17], [1.47, 2.61, 39.17], [-0.71, 1.84, 37.82], [-2.89, 3.38, 37.82], [1.47, 2.61, 36.47], [-0.71, 4.15, 36.47], [-2.88, 3.37, 35.07], [-0.7, 1.83, 35.14], [-0.72, 4.15, 33.82], [1.48, 2.6, 33.8], [-0.69, 1.81, 32.51], [-2.9, 3.39, 32.45], [1.4, 2.62, 31.12], [-0.7, 4.09, 31.15], [-2.89, 8.0, 42.99], [-5.07, 9.54, 43.09], [-0.72, 8.77, 41.94], [-2.89, 10.31, 41.93], [-5.07, 9.54, 40.51], [-2.89, 8.0, 40.52], [-2.89, 10.31, 39.17], [-0.71, 8.77, 39.17], [-2.89, 8.0, 37.82], [-5.07, 9.54, 37.82], [-0.71, 8.77, 36.47], [-2.89, 10.31, 36.47], [-5.07, 9.54, 35.07], [-2.89, 8.0, 35.12], [-2.9, 10.32, 33.78], [-0.7, 8.76, 33.8], [-2.88, 8.0, 32.43], [-5.09, 9.58, 32.41], [-0.72, 8.75, 31.11], [-2.84, 10.32, 31.06], [1.47, 4.92, 42.99], [-0.71, 6.46, 43.09], [3.64, 5.69, 41.94], [1.47, 7.23, 41.93], [-0.71, 6.46, 40.51], [1.47, 4.92, 40.52], [1.47, 7.23, 39.17], [3.65, 5.69, 39.17], [1.47, 4.92, 37.82], [-0.71, 6.46, 37.82], [3.65, 5.69, 36.47], [1.47, 7.23, 36.47], [-0.71, 6.45, 35.14], [1.48, 4.92, 35.14], [1.46, 7.23, 33.82], [3.67, 5.68, 33.81], [1.47, 4.91, 32.3], [-0.7, 6.44, 32.53], [3.61, 5.78, 31.12], [1.45, 7.21, 31.16]], "relaxed_positions_A": [[-4.37, 6.65, 8.12], [-2.18, 7.9, 7.31], [-2.18, 9.22, 9.64], [-4.36, 10.77, 9.77], [-4.36, 6.19, 11.93], [-2.18, 7.74, 11.89], [-2.18, 9.25, 14.09], [-4.36, 10.79, 14.09], [-4.36, 6.17, 16.27], [-2.18, 7.71, 16.27], [-2.18, 9.25, 18.45], [-4.36, 10.79, 18.45], [-4.36, 6.17, 20.63], [-2.18, 7.71, 20.63], [-2.18, 9.25, 22.81], [-4.36, 10.79, 22.81], [-4.43, 6.05, 25.09], [-2.23, 7.55, 24.89], [-2.25, 9.07, 27.02], [-4.3, 10.77, 26.88], [-5.03, 4.93, 29.85], [-2.82, 8.04, 29.58], [-0.01, 0.49, 8.12], [-6.54, 7.9, 7.31], [-6.54, 9.22, 9.64], [0.0, 4.61, 9.77], [-0.0, 0.02, 11.93], [-6.54, 7.74, 11.89], [-6.54, 9.25, 14.09], [0.0, 4.62, 14.09], [0.0, 0.0, 16.27], [-6.54, 7.71, 16.27], [-6.54, 9.25, 18.45], [0.0, 4.62, 18.45], [-8.72, 6.17, 20.63], [-6.54, 7.71, 20.63], [2.18, 3.08, 22.81], [0.0, 4.62, 22.81], [0.02, 0.1, 24.87], [-6.52, 7.75, 24.98], [2.13, 3.34, 27.01], [0.01, 4.95, 27.34], [-3.59, 11.69, 29.21], [-6.4, 7.69, 28.92], [-0.01, 6.65, 8.12], [-2.18, 1.73, 7.31], [-2.18, 3.06, 9.64], [-4.36, 4.61, 9.77], [-0.0, 6.19, 11.93], [-2.18, 1.57, 11.89], [-2.18, 3.08, 14.09], [-4.36, 4.62, 14.09], [0.0, 6.17, 16.27], [-2.18, 1.54, 16.27], [-2.18, 3.08, 18.45], [-4.36, 4.62, 18.45], [0.0, 6.17, 20.63], [-2.18, 1.54, 20.63], [-2.18, 3.08, 22.81], [-4.36, 4.62, 22.81], [0.03, 6.17, 24.99], [-2.16, 1.6, 25.03], [-1.97, 3.16, 27.21], [-4.39, 4.39, 27.29], [-0.45, 6.23, 29.89], [-1.05, 1.94, 29.6], [-5.07, 4.92, 43.03], [-7.25, 6.46, 43.13], [-2.9, 5.7, 41.98], [-5.07, 7.23, 41.97], [-7.25, 6.46, 40.55], [-5.07, 4.92, 40.56], [-5.07, 7.23, 39.21], [-2.89, 5.69, 39.21], [-5.07, 4.92, 37.86], [-7.25, 6.46, 37.86], [-2.89, 5.69, 36.51], [-5.07, 7.23, 36.51], [-7.24, 6.47, 35.07], [-5.08, 4.93, 35.18], [-5.07, 7.25, 33.8], [-2.89, 5.69, 33.84], [-5.06, 4.91, 32.47], [-7.21, 6.45, 32.48], [-2.85, 5.7, 31.12], [-5.01, 7.25, 31.09], [-0.71, 1.84, 43.03], [-2.89, 3.38, 43.13], [1.46, 2.61, 41.98], [-0.71, 4.15, 41.97], [-2.89, 3.38, 40.55], [-0.71, 1.84, 40.56], [-0.71, 4.15, 39.21], [1.47, 2.61, 39.21], [-0.71, 1.84, 37.86], [-2.89, 3.38, 37.86], [1.47, 2.61, 36.51], [-0.71, 4.15, 36.51], [-2.88, 3.37, 35.09], [-0.7, 1.84, 35.19], [-0.71, 4.16, 33.87], [1.48, 2.6, 33.84], [-0.71, 1.82, 32.52], [-2.9, 3.39, 32.51], [1.38, 2.6, 31.12], [-0.7, 4.1, 31.21], [-2.89, 8.0, 43.03], [-5.07, 9.54, 43.13], [-0.72, 8.78, 41.98], [-2.89, 10.31, 41.97], [-5.07, 9.55, 40.55], [-2.89, 8.0, 40.56], [-2.89, 10.32, 39.21], [-0.71, 8.78, 39.21], [-2.89, 8.01, 37.86], [-5.07, 9.55, 37.86], [-0.71, 8.78, 36.51], [-2.89, 10.32, 36.51], [-5.07, 9.54, 35.08], [-2.89, 8.0, 35.17], [-2.91, 10.31, 33.83], [-0.71, 8.78, 33.84], [-2.87, 8.0, 32.45], [-5.11, 9.58, 32.47], [-0.7, 8.75, 31.15], [-2.83, 10.33, 31.09], [1.47, 4.92, 43.03], [-0.71, 6.46, 43.13], [3.64, 5.7, 41.98], [1.47, 7.23, 41.97], [-0.71, 6.46, 40.55], [1.47, 4.92, 40.56], [1.47, 7.23, 39.21], [3.65, 5.69, 39.21], [1.47, 4.92, 37.86], [-0.71, 6.46, 37.86], [3.65, 5.69, 36.51], [1.47, 7.23, 36.51], [-0.71, 6.46, 35.14], [1.48, 4.92, 35.2], [1.47, 7.24, 33.87], [3.67, 5.69, 33.85], [1.46, 4.9, 32.3], [-0.7, 6.44, 32.55], [3.62, 5.79, 31.14], [1.45, 7.2, 31.2]], "largest_force_eV_per_A": 0.025}, "notes_on_the_results": {"warnings": ["The joined cell has rearranged, moving an atom of Al in AlSb by 1.5 Å, and another search could end elsewhere."]}, "run_times": ["structure search with the learned potential PET-MAD and D3 (146 atoms): 534 s on 16 vCPUs (AMD EPYC).", "r²SCAN+rVV10 potentials and edges of a bulk crystal in our DFT code (2 atoms): 8 s on 16 vCPUs (AMD EPYC).", "HSE06 band edges of a bulk crystal in our DFT code (2 atoms): 15 s on 16 vCPUs (AMD EPYC).", "r²SCAN+rVV10 relaxation of a slab in our DFT code, 5 runs (66 to 146 atoms): 61 to 460 s each on 16 vCPUs (AMD EPYC, Intel Xeon).", "r²SCAN+rVV10 single point of a slab in our DFT code, 2 runs (146 atoms): 195 to 286 s each on 60 vCPUs (AMD EPYC).", "r²SCAN+rVV10 single point of a slab in our DFT code, 3 runs (66 to 80 atoms): 58 to 144 s each on 16 vCPUs (AMD EPYC)."]}